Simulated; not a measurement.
{"material": "Pmc2₁ ScAlN₂(100) [wurtzite (11-20)] on Cmcm Ta₃N₅(001)", "family": "junctions of semiconductors and insulators", "design": {"substrate": "Ta3N5", "film": "ScAlN2", "fit": 1}, "method": "One abrupt interface between two stoichiometric slabs in vacuum, at 0 K, with the film strained to the substrate. Indices are on the axes of each space group's standard setting. Each crystal was relaxed beforehand in r²SCAN+rVV10 in VASP. The learned potential PET-MAD ranked its faces and endings, and with D3 chose the arrangement, and but for magnetic metals and some other magnets set the film's thinning and inner displacements and each slab's far face, which DFT holds as they are. r²SCAN+rVV10 in our DFT code (PAW, 480 eV, dipole correction) relaxed up to 6 Å on each side of the interface, and the same atoms of each slab alone, for up to three pairs of endings. The values are those of the pair with the highest work of separation less the cost of its two cuts, which is the potential's less what the bare slabs gain in DFT. Band edges are those of the unstrained bulk crystals in HSE06, plus any spin–orbit shift from r²SCAN in VASP, lined up by the atoms' potentials in each slab's middle, and followed to the interface along any field there.", "check_against_measurements": {"summary": "The valence offsets were compared with published measurements on 103 pairs, whatever face was measured, and the conduction offsets on 40, many of them derived from measured gaps. They were 0.91 and 0.93 eV off (root mean square). Half of the valence offsets were within 0.38 eV, but 19 missed by over 1 eV, and the worst by 3.9 eV. Sorted afterwards, those with a face that is said to be made neutral by a partly filled plane, or with a warning of a field, did no better than predicting no change, and those with a gap of over 6 eV were about 1.2 eV off. The work and the dipole are unchecked. About a fifth of the library was added after this comparison: most of its magnets, ordered alloys and semimetals, every crystal of over 24 atoms, and those with Pr, Nd or a noble gas.", "properties": {"valence offset": {"bar": "missed, with a mean error in a change of 0.92 eV, against a bar of 0.35 and 1.76 for predicting no change", "least_change_taken_as_resolved": "0.95 eV"}, "conduction offset": {"bar": "missed, with a mean error in a change of 0.70 eV, against a bar of 0.35 and 1.42 for predicting no change", "least_change_taken_as_resolved": "0.95 eV"}}}, "known_limit": "Our DFT code often warns that a k-mesh, which is shifted off Γ, lacks the crystal's symmetry. For 107 bulk crystals with that warning, the HSE06 gaps were within 0.1 eV of VASP's. Its effect on the slabs is untested.", "warnings": ["Under this face, ScAlN₂'s ordered cell has planes with unlike shares of Sc and Al, where a random alloy's are alike. So its bare levels and the values belong to this ordering and ending, and needn't be the alloy's.", "ScAlN₂ is a small ordered cell, which stands for a crystal whose mixed atoms are usually disordered. Its gap and band edges may differ from a random one's by a few tenths of an eV.", "Nothing tests how far the two crystals would react in time, or whether this interface could be grown. Other faces, endings or oxygen contents can give very different values."], "caution": "Some of these results are doubtful; see the notes after them.", "substrate": {"formula": "Ta3N5", "space_group": "Cmcm", "lattice_lengths_A": [3.874, 10.24, 10.272], "face": "(001)", "cells_in_the_ending": 1, "outer_planes_before_relaxing": "TaN, N at 0.6 Å, TaN at 2.0 Å", "on_the_relaxed_bare_face": "each element's outermost atom lies at a depth of 0.0 Å for N and 0.2 Å for Ta", "hse06_gap_eV": 2.24, "r2scan_rvv10_gap_without_spin_orbit_coupling_eV": 1.58, "spin_orbit_coupling_included": true, "bare_ionisation_energy_eV": 5.39, "bare_electron_affinity_eV": 3.15}, "film": {"formula": "ScAlN2", "space_group": "Pmc2_1", "lattice_lengths_A": [3.322, 5.916, 4.934], "face": "(100)", "cells_in_the_ending": 1, "outer_planes_before_relaxing": "Sc₂N₂, Al₂N₂ at 1.7 Å", "on_the_relaxed_bare_face": "each element's outermost atom lies at a depth of 0.0 Å for Sc, 0.2 Å for N and 1.7 Å for Al", "note": "The lattice lengths are the unstrained crystal's, and the bare levels the strained film's.", "hse06_gap_eV": 4.21, "r2scan_rvv10_gap_without_spin_orbit_coupling_eV": 3.37, "spin_orbit_coupling_included": false, "bare_ionisation_energy_eV": 3.88, "bare_electron_affinity_eV": -0.33}, "fit": "2 cells of ScAlN₂(100) on 3 of Ta₃N₅(001), with [01-1] along [310], in 59.5 Å² and 216 atoms; the film is strained by +3.8% and −1.8% in the plane and −0.6% along its normal", "values": {"valence_offset_eV": 0.52, "conduction_offset_eV": 2.49, "work_of_separation_J_per_m2": 2.49, "shortest_distance_across_A": 1.92, "interface_dipole_eV": -0.99, "alignment": "staggered (type II), with the lower conduction edge in Ta₃N₅ and the higher valence edge in ScAlN₂"}, "standard_errors": {}, "definitions": {"valence_offset_eV": "The film's valence edge less the substrate's.", "conduction_offset_eV": "The film's conduction edge less the substrate's.", "work_of_separation_J_per_m2": "The energy to part the interface into two relaxed slabs, with the film still strained.", "shortest_distance_across_A": "The shortest distance between an atom of the substrate and one of the film.", "interface_dipole_eV": "How far joining raises the film's levels against the substrate's, from where a common vacuum level puts them."}, "search": ["the learned potential PET-MAD, with D3's dispersion, relaxed 32 placings of 2 pairs of endings, and has a work of separation of 2.45 J/m² for this one", "Ta₃N₅ ends, before relaxing and in one cell of its face, in TaN, N at 0.6 Å, TaN at 2.0 Å", "ScAlN₂ ends, before relaxing and in one cell of its face, in Sc₂N₂, Al₂N₂ at 1.7 Å", "ScAlN₂'s indices are on its ordered cell's axes, and its (100) is the (11-20) face of its parent wurtzite"], "other_endings": ["in the same DFT with ScAlN₂ ending in Al₂N₂, Sc₂N₂ at 1.7 Å, which ranks 0.82 J/m² behind: valence offset −0.72 eV, conduction offset +1.25 eV, dipole +0.70 eV and work of separation 1.67 J/m², with a bare ionisation energy of 6.81 eV for ScAlN₂ and Al–N nearest across (its joined cell's furthest atom, of N, moved 0.65 Å)"], "bonding": "shortest distance across 1.92 Å (N–Ta, the film's atom first); contacts within 1.17 times their covalent radii and 0.7 Å of both atoms' shortest: N–Ta 3.4 per nm² at 1.92–1.94 Å, Sc–N 8.4 per nm² at 2.14–2.62 Å", "structure": {"cell_A": [[5.811, 5.12, 0.0], [-5.811, 5.12, 0.0], [0.0, 0.0, 57.6]], "symbols": "Ta N N Ta N N N Ta Ta N N Ta N N N Ta Ta N N Ta N N N Ta Ta N N Ta N N N Ta Ta N N Ta N N N Ta Ta N N Ta N N N Ta Ta N N Ta N N N Ta Ta N N Ta N N N Ta Ta N N Ta N N N Ta Ta N N Ta N N N Ta Ta N N Ta N N N Ta Ta N N Ta N N N Ta Ta N N Ta N N N Ta Ta N N Ta N N N Ta Ta N N Ta N N N Ta Al Al N N Sc Sc N N Al Al N N Sc Sc N N Al Al N N Sc Sc N N Al Al N N Sc Sc N N Al Al N N Sc Sc N N Al Al N N Sc Sc N N Al Al N N Sc Sc N N Al Al N N Sc Sc N N Al Al N N Sc Sc N N Al Al N N Sc Sc N N Al Al N N Sc Sc N N Al Al N N Sc Sc N N", "substrate_atoms": 120, "positions_from_the_learned_potential_A": [[1.93, 6.58, 6.93], [-0.0, 7.14, 6.67], [-0.0, 9.94, 7.39], [-0.0, 8.36, 8.49], [1.94, 7.63, 8.6], [0.0, 9.78, 10.0], [-0.0, 7.11, 10.4], [1.94, 6.5, 10.6], [0.0, 8.87, 11.81], [1.94, 8.28, 11.95], [1.94, 5.6, 12.42], [1.94, 7.14, 13.76], [-0.0, 7.81, 13.76], [1.94, 5.6, 15.11], [1.94, 8.28, 15.58], [0.0, 8.87, 15.72], [1.94, 6.49, 16.95], [0.0, 7.08, 17.09], [-0.0, 9.76, 17.56], [-0.0, 8.22, 18.9], [1.94, 7.55, 18.9], [-0.0, 9.76, 20.24], [0.0, 7.08, 20.71], [1.94, 6.49, 20.85], [0.0, 8.87, 22.08], [1.94, 8.28, 22.22], [1.94, 5.6, 22.69], [1.94, 7.14, 24.04], [-0.0, 7.81, 24.04], [1.94, 5.6, 25.38], [1.94, 8.28, 25.85], [0.0, 8.87, 25.99], [1.95, 6.58, 27.13], [-0.03, 7.07, 27.29], [0.02, 9.74, 27.83], [0.03, 8.14, 29.18], [1.95, 7.75, 28.88], [-0.19, 9.34, 30.75], [0.26, 6.49, 30.44], [1.89, 5.62, 29.9], [-1.94, 6.58, 6.93], [1.93, 2.02, 6.67], [1.94, 4.82, 7.39], [1.94, 3.24, 8.49], [-1.94, 7.63, 8.6], [1.94, 4.66, 10.0], [1.94, 1.99, 10.4], [-1.93, 6.5, 10.6], [1.94, 3.75, 11.81], [-1.94, 8.28, 11.95], [-1.94, 5.6, 12.42], [-1.94, 7.14, 13.76], [1.94, 2.69, 13.76], [-1.94, 5.6, 15.11], [-1.94, 8.28, 15.58], [1.94, 3.75, 15.72], [-1.94, 6.49, 16.95], [1.94, 1.96, 17.09], [1.94, 4.64, 17.56], [1.94, 3.1, 18.9], [-1.94, 7.55, 18.9], [1.94, 4.64, 20.24], [1.94, 1.96, 20.71], [-1.94, 6.49, 20.85], [1.94, 3.75, 22.08], [-1.94, 8.28, 22.22], [-1.94, 5.6, 22.69], [-1.94, 7.14, 24.04], [1.94, 2.69, 24.04], [-1.94, 5.6, 25.38], [-1.94, 8.28, 25.85], [1.94, 3.75, 25.99], [-1.94, 6.48, 27.22], [1.93, 2.02, 27.38], [1.94, 4.77, 28.04], [1.93, 2.66, 29.48], [-1.9, 7.41, 29.22], [1.72, 3.99, 30.88], [-3.84, 6.39, 30.87], [-1.67, 6.11, 30.89], [-0.0, 1.46, 6.93], [-1.94, 2.02, 6.67], [-1.94, 4.82, 7.39], [-1.94, 3.24, 8.49], [-0.0, 2.51, 8.6], [-1.94, 4.66, 10.0], [-1.94, 1.99, 10.4], [0.0, 1.38, 10.6], [-1.94, 3.75, 11.81], [-0.0, 3.16, 11.95], [0.0, 0.48, 12.42], [0.0, 2.02, 13.76], [-1.94, 2.69, 13.76], [0.0, 0.48, 15.11], [-0.0, 3.16, 15.58], [-1.94, 3.75, 15.72], [-0.0, 1.37, 16.95], [-1.94, 1.96, 17.09], [-1.94, 4.64, 17.56], [-1.94, 3.1, 18.9], [0.0, 2.43, 18.9], [-1.94, 4.64, 20.24], [-1.94, 1.96, 20.71], [-0.0, 1.37, 20.85], [-1.94, 3.75, 22.08], [-0.0, 3.16, 22.22], [0.0, 0.48, 22.69], [0.0, 2.02, 24.04], [-1.94, 2.69, 24.04], [0.0, 0.48, 25.38], [-0.0, 3.16, 25.85], [-1.94, 3.75, 25.99], [0.01, 1.35, 27.21], [-1.9, 1.95, 27.29], [-1.93, 4.63, 27.85], [-1.96, 3.05, 29.19], [-0.06, 2.21, 29.21], [-1.61, 4.23, 30.74], [3.54, 6.44, 30.61], [-0.24, 0.97, 30.87], [1.45, 4.39, 50.63], [0.02, 1.83, 50.63], [1.59, 6.15, 50.93], [-0.11, 3.59, 50.93], [2.66, 6.8, 49.35], [-1.18, 4.24, 49.34], [2.56, 3.82, 49.26], [-1.09, 6.38, 49.25], [1.66, 4.31, 47.61], [-0.18, 1.75, 47.61], [1.57, 6.2, 47.66], [-0.09, 3.64, 47.66], [2.62, 6.81, 46.0], [-1.14, 4.25, 46.0], [2.58, 3.86, 46.0], [-1.11, 6.4, 46.0], [1.67, 4.32, 44.34], [-0.19, 1.75, 44.35], [1.56, 6.21, 44.35], [-0.08, 3.63, 44.35], [2.62, 6.81, 42.69], [-1.14, 4.25, 42.69], [2.58, 3.86, 42.69], [-1.11, 6.4, 42.69], [1.67, 4.32, 41.04], [-0.19, 1.75, 41.04], [1.56, 6.21, 41.04], [-0.08, 3.63, 41.04], [2.62, 6.81, 39.39], [-1.14, 4.25, 39.39], [2.58, 3.86, 39.39], [-1.11, 6.4, 39.39], [1.67, 4.32, 37.74], [-0.19, 1.75, 37.74], [1.56, 6.21, 37.74], [-0.08, 3.63, 37.74], [2.63, 6.91, 36.05], [-1.06, 4.14, 35.98], [2.68, 3.77, 36.27], [-1.05, 6.31, 36.08], [1.85, 4.35, 34.7], [0.03, 1.61, 34.55], [1.53, 6.13, 34.45], [0.28, 3.47, 34.36], [2.96, 6.35, 32.89], [-1.01, 3.66, 32.73], [3.11, 4.12, 33.35], [-1.4, 6.65, 32.75], [-4.36, 4.39, 50.63], [0.02, 6.95, 50.63], [-4.23, 6.15, 50.93], [-0.11, 8.71, 50.93], [-3.15, 6.8, 49.35], [4.63, 4.24, 49.34], [-3.25, 3.82, 49.26], [-1.09, 1.26, 49.25], [-4.15, 4.31, 47.61], [-0.18, 6.87, 47.61], [-4.24, 6.2, 47.66], [-0.09, 8.76, 47.66], [-3.19, 6.81, 46.0], [4.67, 4.25, 46.0], [-3.23, 3.86, 46.0], [-1.11, 1.28, 46.0], [-4.14, 4.32, 44.34], [-0.19, 6.87, 44.35], [-4.25, 6.21, 44.35], [-0.08, 8.75, 44.35], [-3.19, 6.81, 42.69], [4.67, 4.25, 42.69], [-3.23, 3.86, 42.69], [-1.11, 1.28, 42.69], [-4.14, 4.32, 41.04], [-0.19, 6.87, 41.04], [-4.25, 6.21, 41.04], [-0.08, 8.75, 41.04], [-3.19, 6.81, 39.39], [4.67, 4.25, 39.39], [-3.23, 3.86, 39.39], [-1.11, 1.28, 39.39], [-4.14, 4.32, 37.74], [-0.19, 6.87, 37.74], [-4.25, 6.21, 37.74], [-0.08, 8.75, 37.74], [-3.1, 6.71, 36.1], [4.71, 4.22, 36.02], [-3.13, 3.89, 36.25], [-1.07, 1.27, 36.05], [-3.91, 4.21, 34.51], [-0.16, 6.8, 34.5], [-4.05, 6.09, 34.37], [0.13, 8.67, 34.44], [2.14, 2.34, 32.78], [-0.88, 8.8, 32.71], [-2.66, 3.19, 33.59], [-0.55, 1.39, 32.72]], "relaxed_positions_A": [[1.93, 6.58, 6.93], [-0.0, 7.14, 6.67], [-0.0, 9.94, 7.39], [-0.0, 8.36, 8.49], [1.94, 7.63, 8.6], [0.0, 9.78, 10.0], [-0.0, 7.11, 10.4], [1.94, 6.5, 10.6], [0.0, 8.87, 11.81], [1.94, 8.28, 11.95], [1.94, 5.6, 12.42], [1.94, 7.14, 13.76], [0.0, 7.81, 13.76], [1.94, 5.6, 15.11], [1.94, 8.28, 15.58], [0.0, 8.87, 15.72], [1.94, 6.49, 16.95], [0.0, 7.08, 17.09], [0.0, 9.76, 17.56], [0.0, 8.22, 18.9], [1.94, 7.55, 18.9], [0.0, 9.76, 20.24], [0.0, 7.08, 20.71], [1.94, 6.49, 20.85], [0.0, 8.87, 22.08], [1.94, 8.28, 22.22], [1.94, 5.6, 22.69], [1.94, 7.14, 24.04], [0.0, 7.81, 24.04], [1.94, 5.6, 25.38], [1.94, 8.28, 25.85], [0.0, 8.87, 25.99], [1.94, 6.58, 27.13], [-0.03, 7.06, 27.27], [0.01, 9.74, 27.84], [0.02, 8.17, 29.19], [1.95, 7.74, 28.89], [-0.19, 9.34, 30.76], [0.24, 6.5, 30.43], [1.89, 5.66, 29.92], [-1.94, 6.58, 6.93], [1.93, 2.02, 6.67], [1.94, 4.82, 7.39], [1.94, 3.24, 8.49], [-1.94, 7.63, 8.6], [1.94, 4.66, 10.0], [1.94, 1.99, 10.4], [-1.93, 6.5, 10.6], [1.94, 3.75, 11.81], [-1.94, 8.28, 11.95], [-1.94, 5.6, 12.42], [-1.94, 7.14, 13.76], [1.94, 2.69, 13.76], [-1.94, 5.6, 15.11], [-1.94, 8.28, 15.58], [1.94, 3.75, 15.72], [-1.94, 6.49, 16.95], [1.94, 1.96, 17.09], [1.94, 4.64, 17.56], [1.94, 3.1, 18.9], [-1.94, 7.55, 18.9], [1.94, 4.64, 20.24], [1.94, 1.96, 20.71], [-1.94, 6.49, 20.85], [1.94, 3.75, 22.08], [-1.94, 8.28, 22.22], [-1.94, 5.6, 22.69], [-1.94, 7.14, 24.04], [1.94, 2.69, 24.04], [-1.94, 5.6, 25.38], [-1.94, 8.28, 25.85], [1.94, 3.75, 25.99], [-1.94, 6.5, 27.22], [1.93, 2.05, 27.37], [1.94, 4.77, 28.07], [1.91, 2.72, 29.47], [-1.91, 7.43, 29.19], [1.74, 4.02, 30.9], [-3.84, 6.41, 30.85], [-1.69, 6.09, 30.86], [-0.0, 1.46, 6.93], [-1.94, 2.02, 6.67], [-1.94, 4.82, 7.39], [-1.94, 3.24, 8.49], [-0.0, 2.51, 8.6], [-1.94, 4.66, 10.0], [-1.94, 1.99, 10.4], [0.0, 1.38, 10.6], [-1.94, 3.75, 11.81], [0.0, 3.16, 11.95], [0.0, 0.48, 12.42], [0.0, 2.02, 13.76], [-1.94, 2.69, 13.76], [0.0, 0.48, 15.11], [0.0, 3.16, 15.58], [-1.94, 3.75, 15.72], [0.0, 1.37, 16.95], [-1.94, 1.96, 17.09], [-1.94, 4.64, 17.56], [-1.94, 3.1, 18.9], [0.0, 2.43, 18.9], [-1.94, 4.64, 20.24], [-1.94, 1.96, 20.71], [0.0, 1.37, 20.85], [-1.94, 3.75, 22.08], [0.0, 3.16, 22.22], [0.0, 0.48, 22.69], [0.0, 2.02, 24.04], [-1.94, 2.69, 24.04], [0.0, 0.48, 25.38], [0.0, 3.16, 25.85], [-1.94, 3.75, 25.99], [0.01, 1.36, 27.22], [-1.9, 1.95, 27.27], [-1.94, 4.63, 27.86], [-1.95, 3.07, 29.19], [-0.06, 2.22, 29.19], [-1.61, 4.21, 30.74], [3.56, 6.44, 30.61], [-0.22, 0.97, 30.86], [1.47, 4.36, 50.65], [0.03, 1.8, 50.65], [1.6, 6.12, 50.95], [-0.1, 3.56, 50.95], [2.67, 6.77, 49.36], [-1.17, 4.21, 49.36], [2.58, 3.79, 49.27], [-1.07, 6.35, 49.27], [1.67, 4.28, 47.63], [-0.17, 1.72, 47.63], [1.58, 6.17, 47.68], [-0.08, 3.61, 47.68], [2.63, 6.78, 46.01], [-1.12, 4.22, 46.01], [2.6, 3.83, 46.01], [-1.09, 6.37, 46.01], [1.69, 4.29, 44.36], [-0.18, 1.72, 44.36], [1.57, 6.18, 44.36], [-0.06, 3.6, 44.36], [2.63, 6.78, 42.71], [-1.12, 4.22, 42.71], [2.6, 3.83, 42.71], [-1.09, 6.37, 42.71], [1.69, 4.29, 41.06], [-0.18, 1.72, 41.06], [1.57, 6.18, 41.06], [-0.06, 3.6, 41.06], [2.63, 6.78, 39.41], [-1.12, 4.22, 39.41], [2.6, 3.83, 39.41], [-1.09, 6.37, 39.41], [1.69, 4.29, 37.76], [-0.18, 1.72, 37.76], [1.57, 6.18, 37.76], [-0.06, 3.6, 37.76], [2.65, 6.86, 36.08], [-1.04, 4.1, 36.0], [2.7, 3.73, 36.29], [-1.03, 6.27, 36.09], [1.88, 4.31, 34.72], [0.04, 1.6, 34.57], [1.57, 6.09, 34.46], [0.29, 3.45, 34.38], [3.0, 6.32, 32.91], [-0.99, 3.66, 32.74], [3.16, 4.08, 33.38], [-1.41, 6.59, 32.72], [-4.34, 4.36, 50.65], [0.03, 6.92, 50.65], [-4.21, 6.12, 50.95], [-0.1, 8.68, 50.95], [-3.14, 6.77, 49.36], [4.64, 4.21, 49.36], [-3.24, 3.79, 49.27], [-1.07, 1.23, 49.27], [-4.14, 4.28, 47.63], [-0.17, 6.84, 47.63], [-4.23, 6.17, 47.68], [-0.08, 8.73, 47.68], [-3.18, 6.78, 46.01], [4.69, 4.22, 46.01], [-3.21, 3.83, 46.01], [-1.09, 1.25, 46.01], [-4.12, 4.29, 44.36], [-0.18, 6.84, 44.36], [-4.24, 6.18, 44.36], [-0.06, 8.72, 44.36], [-3.18, 6.78, 42.71], [4.69, 4.22, 42.71], [-3.21, 3.83, 42.71], [-1.09, 1.25, 42.71], [-4.12, 4.29, 41.06], [-0.18, 6.84, 41.06], [-4.24, 6.18, 41.06], [-0.06, 8.72, 41.06], [-3.18, 6.78, 39.41], [4.69, 4.22, 39.41], [-3.21, 3.83, 39.41], [-1.09, 1.25, 39.41], [-4.12, 4.29, 37.76], [-0.18, 6.84, 37.76], [-4.24, 6.18, 37.76], [-0.06, 8.72, 37.76], [-3.09, 6.68, 36.13], [4.73, 4.17, 36.02], [-3.12, 3.85, 36.26], [-1.05, 1.23, 36.06], [-3.88, 4.18, 34.53], [-0.12, 6.77, 34.53], [-4.04, 6.06, 34.4], [0.17, 8.63, 34.45], [2.17, 2.28, 32.8], [-0.85, 8.76, 32.71], [-2.64, 3.17, 33.58], [-0.52, 1.37, 32.72]], "largest_force_eV_per_A": 0.055}, "notes_on_the_results": {"warnings": ["Alone, the slab of ScAlN₂ has states deep in its gap, as a face that isn't fully reconstructed does. Its bare levels, the dipole and the work may therefore be far from a real surface's, and so may the line-up where the crystals hardly bond.", "The joined cell has rearranged, moving an atom of Ta in Ta₃N₅ by 1.5 Å, and another search could end elsewhere."]}, "run_times": ["structure search with the learned potential PET-MAD and D3 (216 atoms): 513 s on 16 vCPUs (Intel Xeon).", "r²SCAN+rVV10 potentials and edges of a bulk crystal in our DFT code, 2 runs (8 to 16 atoms): 4 to 6 s each on 16 vCPUs (AMD EPYC).", "HSE06 band edges of a bulk crystal in our DFT code, 2 runs (8 to 16 atoms): 5 to 13 s each on 16 vCPUs (AMD EPYC).", "r²SCAN+rVV10 relaxation of a slab in our DFT code, 5 runs (96 to 216 atoms): 47 to 504 s each on 16 vCPUs (AMD EPYC).", "r²SCAN+rVV10 single point of a slab in our DFT code, 5 runs (96 to 216 atoms): 52 to 492 s each on 16 vCPUs (AMD EPYC, Intel Xeon)."]}